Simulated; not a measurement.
{"subject": "Segregation of F to the Σ3 (112)[1-10] symmetric tilt boundary of Mo (bcc)", "series": ["Guests at the Σ3 (112)[1-10] symmetric tilt boundary of Mo (bcc), in which the guest changes", "F at the grain boundaries of Mo (bcc), in which the boundary changes", "F at the Σ3 (112)[1-10] symmetric tilt boundary of bcc metals, in which the host changes"], "method": "Plane-wave PAW r²SCAN, at a cutoff of 570 eV, with no spin–orbit coupling, zero-point energy or entropy. The periodic cell has 120 sites and one guest for every 0.73 nm² of the boundary, 8.9 Å from its images. Its size is fixed, and its second boundary, whose atoms are held, is 12.9 Å away. The learned potential PET-MAD proposed forms at the boundary from 42 starts. r²SCAN relaxed 10 of those forms, mostly the likeliest to be lowest. The perfect crystal, in a cell of 128 sites, was searched likewise. The starts had the guest both on sites and in holes, and an atom that it replaces goes to the perfect crystal. A guest beside a vacancy wasn't tried, and a large one may lie lower there. Relaxations ran to 0.015 eV/Å, looser than the program's default, on 6 k-points with a Gaussian smearing of 0.25 eV. Each energy is a single point on 30 k-points, at a smearing of 0.15 eV, with a search for lower electronic states, extrapolated to no smearing. In those the program solves a few k-points and interpolates to the rest, which isn't its default, and the search's trials take a coarser mesh. The other cells' meshes are about as dense. The other methods are such single points on r²SCAN's lowest structures, scaled to their own volume of Mo: PBEsol (510 eV, lengths × 0.9932) and RPBE (510 eV, lengths × 1.008). Neighbours are an element's atoms up to 1.25 times as far as its nearest. A segregation energy is a form's energy less that of the guest's lowest form in the perfect crystal, so a negative one means that the boundary binds it. Whether the guest would dissolve or precipitate isn't tested.", "known_errors": "In our tests on 14 cases in metals, twice the area moved the lowest segregation energy by 0.04 eV on average (6% of the mean size, and at most 0.20 eV), and the change in the work of separation by 0.05 eV on average (5% of the mean size, and at most 0.39 eV). Harder searches on other potentials found a form over 0.05 eV lower, in the bulk or at the boundary, in none of 40 random cases, and on the faces in 1 of 40.", "lab_check": "This sort missed its lab check, of segregation energies in metals. Differences between guests' enthalpies in one metal were off by 0.43 eV, or 139% of their measured size. The median of three of our higher-energy boundaries stood for a polycrystal. Ours is the lowest site's energy at 0 K, while a measurement is made hot, and averages over many sites.", "clean_boundary": {"method": "r²SCAN", "crystal": "bcc", "sigma": 3, "disorientation_deg": 60.0, "energy_J_m2": 0.627, "excess_volume_A": 0.07, "work_of_separation_J_m2": 5.64, "roomiest_hole_radius_A": 1.95, "roomiest_hole_radius_in_the_bulk_A": 1.76, "repeat_in_coincidence_cells": 1, "found_by": "A search of 3,682 trials on interatomic potentials, ranked by the learned PET-MAD, varied the grains' slide, the boundary's number of atoms and its repeat, at the crystal's composition. r²SCAN relaxed the lowest candidates, and this is the lowest of those that ended soundly, or the simplest that ties with it."}, "in_the_perfect_crystal": [{"form": "in place of Mo", "r²SCAN": {"site_without_the_guest": {"neighbours": "14 Mo at a mean 2.91 Å", "Voronoi_volume_A3": 15.6}, "guest_off_that_site_A": 1.08, "guest_to_neighbours_A": {"Mo": [2.16, 2.32, 2.32, 2.33, 2.33]}, "guest_Voronoi_volume_A3": 14.8, "largest_move_of_the_host_A": 0.09, "guest_Bader_charge_e": -0.79}}, {"form": "interstitial", "r²SCAN": {"nearest_site_of_the_clean_cell_A": 1.76, "guest_to_neighbours_A": {"Mo": [2.03, 2.03, 2.03, 2.03]}, "guest_Voronoi_volume_A3": 11.0, "largest_move_of_the_host_A": 0.28, "guest_Bader_charge_e": -0.82, "above_the_lowest_eV": 0.34}}], "at_the_boundary": [{"form": "interstitial, on the plane", "such_places_per_nm2": 8.22, "r²SCAN": {"nearest_site_of_the_clean_cell_A": 1.89, "guest_to_neighbours_A": {"Mo": [2.09, 2.09, 2.18, 2.18, 2.18]}, "guest_Voronoi_volume_A3": 10.9, "largest_move_of_the_host_A": 0.2, "guest_Bader_charge_e": -0.83, "segregation_energy_eV": -0.98}}, {"form": "in place of Mo, 0.7 Å from the plane", "such_places_per_nm2": 16.45, "r²SCAN": {"site_without_the_guest": {"neighbours": "13 Mo at a mean 2.89 Å", "Voronoi_volume_A3": 15.9}, "guest_off_that_site_A": 0.88, "guest_to_neighbours_A": {"Mo": [2.13, 2.31, 2.31, 2.33]}, "guest_Voronoi_volume_A3": 15.2, "largest_move_of_the_host_A": 0.12, "guest_Bader_charge_e": -0.79, "segregation_energy_eV": -0.76}}, {"form": "interstitial, on the plane", "such_places_per_nm2": 16.45, "r²SCAN": {"nearest_site_of_the_clean_cell_A": 1.77, "guest_to_neighbours_A": {"Mo": [2.04, 2.04, 2.05, 2.08]}, "guest_Voronoi_volume_A3": 11.5, "largest_move_of_the_host_A": 0.31, "guest_Bader_charge_e": -0.82, "segregation_energy_eV": -0.66}}, {"form": "interstitial, 1.3 Å from the plane", "such_places_per_nm2": 32.9, "r²SCAN": {"nearest_site_of_the_clean_cell_A": 1.58, "guest_to_neighbours_A": {"Mo": [2.05, 2.05, 2.06, 2.07]}, "guest_Voronoi_volume_A3": 11.7, "largest_move_of_the_host_A": 0.49, "guest_Bader_charge_e": -0.82, "segregation_energy_eV": -0.34}}, {"form": "interstitial, 0.9 Å from the plane", "such_places_per_nm2": 32.9, "r²SCAN": {"nearest_site_of_the_clean_cell_A": 1.69, "guest_to_neighbours_A": {"Mo": [2.03, 2.03, 2.07, 2.08]}, "guest_Voronoi_volume_A3": 11.3, "largest_move_of_the_host_A": 0.34, "guest_Bader_charge_e": -0.82, "segregation_energy_eV": -0.31}}, {"form": "in place of Mo, 1.7 Å from the plane (the tightest site)", "such_places_per_nm2": 16.45, "r²SCAN": {"site_without_the_guest": {"neighbours": "14 Mo at a mean 2.91 Å", "Voronoi_volume_A3": 15.6}, "guest_off_that_site_A": 1.07, "guest_to_neighbours_A": {"Mo": [2.18, 2.28, 2.29, 2.31, 2.43]}, "guest_Voronoi_volume_A3": 14.8, "largest_move_of_the_host_A": 0.18, "guest_Bader_charge_e": -0.79, "segregation_energy_eV": -0.15}}, {"form": "in place of Mo, 0.8 Å from the plane (the roomiest site)", "such_places_per_nm2": 8.22, "r²SCAN": {"site_without_the_guest": {"neighbours": "14 Mo at a mean 2.94 Å", "Voronoi_volume_A3": 16.2}, "guest_off_that_site_A": 1.06, "guest_to_neighbours_A": {"Mo": [2.18, 2.2, 2.32, 2.32, 2.5]}, "guest_Voronoi_volume_A3": 15.1, "largest_move_of_the_host_A": 0.14, "guest_Bader_charge_e": -0.79, "segregation_energy_eV": -0.02}}], "lowest_form": {"segregation_energy_eV": {"r²SCAN": -0.98, "PBEsol": -0.82, "RPBE": -0.67}, "agreement": "The methods agree on the sign. In r²SCAN, PBEsol and RPBE the boundary binds the guest. They span 0.31 eV, or 32% of the largest."}, "cohesion": {"method": "The cell is parted at the weakest cut that was found for the clean boundary (others may be as weak) by 13 Å of vacuum, with a dipole correction, and relaxed. The change in the work of separation is the guest's energy on the faces less that in its lowest form at the boundary (Rice and Wang's measure), so a positive one strengthens it and a negative one embrittles it. This is ideal brittle parting, with no plasticity, and it matters only as far as the guest gathers there. r²SCAN relaxed 1 of the potential's forms on the faces.", "lab_check": "This sort passed its lab check, of the sign of a guest's effect on cohesion in metals. Most of those measurements are loose, and the size of the change is unchecked.", "with_the_guest_in_its_lowest_form_on_or_just_under_either_face": {"form": "added, 1.6 Å beyond the outermost plane of a face", "r²SCAN": {"guest_to_neighbours_A": {"Mo": [2.09, 2.1]}, "largest_move_of_the_host_A": 0.08, "guest_Bader_charge_e": -0.73, "change_in_work_function_eV": 0.25, "segregation_energy_eV": -5.96}, "change_in_work_of_separation_eV_per_guest": {"r²SCAN": -4.97, "PBEsol": -5.06, "RPBE": -5.14}, "at_this_coverage": {"r²SCAN": {"J_m2": -1.09, "percent_of_the_clean_work": -19.4}}, "agreement": "The methods agree on the sign. In r²SCAN, PBEsol and RPBE it lowers the work of separation of the boundary. They span 0.17 eV, or 3% of the largest."}, "with_the_guest_left_where_that_cut_finds_it": "the same form"}, "structure": {"about": "The lowest form at the boundary, relaxed in r²SCAN, in Å, from the guest outwards. The boundary is normal to z.", "cell": [[8.912, 0.0, 0.0], [4.456, 8.186, 0.0], [0.0, 0.0, 25.87]], "atoms": "F 0.00 0.00 0.00; Mo -0.30 1.44 1.48; Mo -0.29 1.44 -1.48; Mo 2.15 0.38 0.00; Mo -0.30 -1.60 -1.45; Mo -0.30 -1.61 1.45; Mo -2.61 0.39 0.00; Mo 1.99 -2.42 0.00; Mo 1.96 -0.55 -2.63; Mo 1.95 -0.55 2.63; Mo -2.55 -2.36 0.00; Mo 1.96 3.10 0.00; Mo -2.50 -0.54 -2.62; Mo -2.51 -0.54 2.62; Mo -0.27 0.38 -3.90; Mo -0.28 0.37 3.91; Mo 1.95 2.19 2.64; Mo 1.95 2.19 -2.64; Mo -2.52 3.09 0.00; Mo -2.50 2.20 -2.64; Mo -2.50 2.20 2.64; Mo -0.28 4.02 1.38; Mo -0.28 4.03 -1.38; Mo -0.28 -2.36 -3.92; Mo 4.19 1.28 1.37; Mo -0.28 -2.36 3.92; Mo 4.19 1.28 -1.37; Mo 1.97 -3.28 -2.63; Mo 1.97 -3.28 2.64; Mo -2.53 -3.28 -2.64; Mo -2.53 -3.29 2.64; Mo -0.28 3.13 3.96; Mo -0.28 3.13 -3.96; Mo -4.73 -1.44 -1.38; Mo -4.73 -1.45 1.38; Mo 1.95 1.28 5.20; Mo 1.95 1.29 -5.20; Mo 1.95 -1.44 -5.20; Mo 1.95 -1.45 5.20; Mo 4.18 0.38 -3.92; Mo 4.18 0.38 3.92; Mo -2.50 1.29 -5.20; Mo -2.50 1.29 5.20; Mo 4.17 4.00 1.37; Mo -2.50 -1.44 -5.19; Mo 4.17 4.00 -1.37; Mo -2.50 -1.44 5.20; Mo -0.27 -0.53 -6.48; Mo -0.27 -0.54 6.48; Mo 4.17 3.10 3.92; Mo 4.17 3.11 -3.92; Mo -4.73 -2.35 -3.92; Mo -4.73 -2.35 3.92; Mo -0.28 2.19 6.49; Mo -0.27 2.19 -6.49; Mo 1.96 4.02 5.20; Mo 1.96 4.02 -5.20; Mo -0.27 -3.26 -6.49; Mo -0.27 -3.26 6.49; Mo 1.95 0.37 -7.77; Mo 1.95 0.37 7.77; Mo 4.18 2.19 6.49; Mo 4.18 2.19 -6.49; Mo -4.73 -0.53 -6.48; Mo -4.73 -0.53 6.48; Mo -2.50 0.37 -7.77; Mo -2.50 0.37 7.77; Mo 1.95 -2.35 -7.77; Mo 1.95 -2.35 7.77; Mo -2.50 -2.35 -7.77; Mo -2.50 -2.35 7.77; Mo 1.95 3.10 -7.77; Mo 1.95 3.10 7.77; Mo -4.73 -3.25 -6.49; Mo -4.73 -3.26 6.49; Mo -2.50 3.10 -7.77; Mo -2.50 3.10 7.77; Mo -0.27 1.28 9.05; Mo -0.27 1.28 -9.05; Mo -0.27 -1.45 9.05; Mo -0.27 -1.44 -9.05; Mo 6.40 4.02 5.20; Mo 6.40 4.02 -5.20; Mo -0.27 4.01 9.05; Mo -0.27 4.01 -9.05; Mo 4.18 1.28 9.05; Mo 4.18 1.28 -9.05; Mo -4.73 -1.45 9.05; Mo -4.73 -1.45 -9.05; Mo 1.96 -0.52 -10.33; Mo 1.96 -0.52 10.33; Mo -2.50 -0.52 10.33; Mo -2.50 -0.52 -10.33; Mo 4.18 4.01 9.05; Mo 1.96 2.21 10.33; Mo 4.18 4.01 -9.05; Mo 1.96 2.21 -10.33; Mo -2.50 2.21 10.33; Mo -2.50 2.21 -10.33; Mo 1.96 -3.25 10.33; Mo 1.96 -3.25 -10.33; Mo -2.50 -3.25 -10.33; Mo -2.50 -3.25 10.33; Mo -0.27 0.38 11.58; Mo -0.27 0.38 -11.58; Mo -0.27 -2.35 11.58; Mo -0.27 -2.35 -11.58; Mo -0.27 3.11 11.58; Mo -0.27 3.11 -11.58; Mo 4.19 0.38 11.58; Mo 4.19 0.38 -11.58; Mo 4.19 3.11 11.58; Mo 4.19 3.11 -11.58; Mo -4.73 -2.35 11.58; Mo -4.73 -2.35 -11.58; Mo 1.96 1.30 12.93; Mo 1.96 -1.42 12.93; Mo -2.50 1.30 12.93; Mo -2.50 -1.42 12.93; Mo 1.96 4.03 12.93; Mo 6.41 4.03 12.93"}, "run_times": ["relaxations with the learned potential PET-MAD, which propose the guest's sites, 3 runs (120 to 128 atoms): 80 to 144 s each on 16 vCPUs (AMD EPYC, Intel Xeon).", "r²SCAN relaxation, 10 runs (120 to 129 atoms): 215 to 653 s each on 8 vCPUs (AMD EPYC).", "r²SCAN relaxation, in which at least one calculation stopped for want of memory, 7 runs: 510 to 822 s each on 8 vCPUs (AMD EPYC).", "r²SCAN relaxation (129 atoms): 245 s on 16 vCPUs (AMD EPYC).", "r²SCAN single point, with a search for lower electronic states, in the DFT code, 3 runs (128 to 129 atoms): 343 to 412 s each on 16 vCPUs (AMD EPYC).", "PBEsol stresses of the perfect crystal, for its lattice, in the DFT code (1 atoms): 5 s on 16 vCPUs (AMD EPYC).", "PBEsol single point, with a search for lower electronic states, in the DFT code, 6 runs (120 to 128 atoms): 24 to 47 s each on one H200.", "RPBE stresses of the perfect crystal, for its lattice, in the DFT code (1 atoms): 4 s on 16 vCPUs (AMD EPYC).", "RPBE single point, with a search for lower electronic states, in the DFT code, 6 runs (120 to 128 atoms): 18 to 48 s each on one H200.", "r²SCAN relaxation, 8 runs (120 to 121 atoms): 14 to 20 s each on one H200.", "r²SCAN relaxation (121 atoms): 18 s on one H100.", "r²SCAN single point, with a search for lower electronic states, in the DFT code, 10 runs (120 to 121 atoms): 46 to 105 s each on one H200."]}